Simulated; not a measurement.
{"formula": "Rh3Al16", "space_group": "Ccce", "property": "Bader charges", "method": {"name": "r²SCAN, with Bader's analysis of the density", "program": "our DFT code", "known_error": "In our tests on over 100 crystals, our DFT code's and VASP's mean charges of an element differed by 0.01 e in the median, and by about 0.3 e at most, in perchlorates, where our DFT code's match a calculation with all the electrons."}, "notes": ["Sites are numbered by element in the order of the structure's list, and are given only where an element's atoms differ by 0.05 e or more.", "A Bader charge is not an oxidation state: in a salt it's usually smaller, and in an alloy it also counts how the atoms share the space.", "Our own script averages the atoms' charges, and gives any maximum of the density on a bond between two like atoms of a non-metal or metalloid to those atoms.", "Electrons between the atoms, as in an electride, count as an atom's unless the density has a maximum there."], "values": {"mean_charges_e": {"Rh": -4.98, "Al": 0.93}, "charges_of_unlike_sites_e": {"Rh1": -5.06, "Rh2": -4.95, "Al1": 0.33, "Al2": 1.51, "Al3": 0.69, "Al4": 0.93, "Al5": 1.2}, "mean_basin_volumes_Å3": {"Rh": 36.6, "Al": 12.7}}, "structure": {"origin_choice": 2, "cell": {"a": 6.375, "b": 30.791, "c": 6.365}, "sites": [["Rh", "4a", 0, 0.25, 0.25], ["Rh", "8f", 0, 0.0917, 0.25], ["Al", "8f", 0, 0.0115, 0.25], ["Al", "8f", 0, 0.1714, 0.25], ["Al", "16i", 0.1522, 0.1275, 0.5977], ["Al", "16i", 0.1543, 0.2169, 0.5959], ["Al", "16i", 0.1534, 0.0619, 0.9038]], "relaxed_in": "r²SCAN", "starting_structure": "a guess, made by putting other elements into another crystal's structure, and relaxing or resizing it with learned potentials"}, "ground_state": {"method": "r²SCAN", "program": "our DFT code", "energy_above_hull_meV_per_atom": 3, "magnetic_order": "none"}, "run_times": {"this_property": ["Our DFT code, r²SCAN single point with Bader charges (38 atoms, 144 k-points): 62 s on 16 vCPUs (AMD EPYC)."]}}